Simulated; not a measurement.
{"formula": "Cd[B(OH)4]2·2H2O", "space_group": "P2/c", "property": "Bader charges", "method": {"name": "r²SCAN+rVV10, with Bader's analysis of the density", "program": "our DFT code", "known_error": "In our tests on over 100 crystals, our DFT code's and VASP's mean charges of an element differed by 0.01 e in the median, and by about 0.3 e at most, in perchlorates, where our DFT code's match a calculation with all the electrons."}, "notes": ["Sites are numbered by element in the order of the structure's list, and are given only where an element's atoms differ by 0.05 e or more.", "A Bader charge is not an oxidation state: in a salt it's usually smaller, and in an alloy it also counts how the atoms share the space.", "Our own script averages the atoms' charges, and gives any maximum of the density on a bond between two like atoms of a non-metal or metalloid to those atoms.", "The remaining notes are on the crystal's structure and ground state.", "The gap in r²SCAN+rVV10 is typically 20 to 30% too narrow, by our tests."], "structure": {"cell": {"a": 7.73, "b": 6.457, "c": 7.932, "beta": 106.07}, "sites": [["Cd", "2e", 0, 0.0291, 0.25], ["H", "4g", 0.0932, 0.3391, 0.0087], ["H", "4g", 0.2145, 0.4774, 0.2476], ["H", "4g", 0.3448, 0.1598, 0.8085], ["H", "4g", 0.344, 0.2244, 0.4103], ["H", "4g", 0.3775, 0.3295, 0.0811], ["H", "4g", 0.382, 0.0893, 0.1008], ["B", "4g", 0.1825, 0.2726, 0.573], ["O", "4g", 0.0109, 0.2261, 0.9551], ["O", "4g", 0.2157, 0.2532, 0.3994], ["O", "4g", 0.2342, 0.4821, 0.6359], ["O", "4g", 0.2777, 0.1095, 0.6924], ["O", "4g", 0.4293, 0.2041, 0.0443]], "relaxed_in": "r²SCAN+rVV10", "starting_structure": "a guess, made by putting other elements into another crystal's structure, and relaxing or resizing it with learned potentials"}, "values": {"mean_charges_e": {"Cd": 1.43, "H": 0.63, "B": 2.44, "O": -1.39}, "charges_of_unlike_sites_e": {"O1": -1.42, "O2": -1.41, "O3": -1.42, "O4": -1.42, "O5": -1.26}, "mean_basin_volumes_Å3": {"Cd": 14.1, "H": 1.8, "B": 1.2, "O": 15.2}}, "ground_state": {"method": "r²SCAN+rVV10", "program": "our DFT code", "energy_above_hull_meV_per_atom": 0, "magnetic_order": "none"}, "run_times": {"this_property": ["Our DFT code, r²SCAN+rVV10 single point with Bader charges (50 atoms, 96 k-points): 57 s on 16 vCPUs (Intel Xeon)."]}}